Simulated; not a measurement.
{"property": "segregation of a dopant, solute or vacancy to a planar fault", "host": "Ru", "host_structure": "hcp", "fault": "I2 stacking fault on (0 0 0 1)", "guest": "interstitial O", "series": ["Interstitials at the I2 stacking fault on (0 0 0 1) in hcp Ru"], "definition": "A segregation energy is that of the cell with the guest at a site, less that with it at the reference, 12.4 Å from the fault's middle. A negative one means that the fault binds the guest.", "method": "r²SCAN, with plane waves and PAW, in a fixed periodic cell of 144 sites, in which the faults lie 26 Å apart and the guest 9.4 Å from its images. The learned potential PET-MAD, which knows no charge, relaxed 13 starts, in the empty spheres near the fault and far from it. r²SCAN relaxed every atom from 6 starts, among them the potential's lowest forms, keeping each start's symmetry. The plane waves faded out smoothly about a cutoff of 540 eV, with Gaussian smearing of 0.2 eV, and energies are taken to zero width. It was relaxed on 4×4×1 k-points, and its energy is on 7×7×2. The DFT code's search for lower electronic states ran on each final structure, on the coarser mesh, and included magnetic ones. PBEsol and RPBE repeated the main sites as single points on r²SCAN's structures, at 510 and 510 eV. The structures were scaled by 0.996 for PBEsol and 1.011 for RPBE, which brings the pure host to that functional's own volume. There is no spin–orbit coupling, and no vibration or temperature. Neighbours are listed out to 3.22 Å, or to 1.22 times the nearest one's distance if that is more.", "known_errors": "These segregation energies haven't been checked against measurements. Wider or longer cells, or denser k-meshes, moved the energies of ten substitutional solutes in nonmagnetic elemental metals by 0.005 eV (5%) on average, and at most by 0.02. Larger cells weren't tried in compounds. A search with three times the starts and no symmetry changed one of 13 cases drawn at random, none of them an interstitial, by over 0.01 eV. That was Ni in TiN, by 0.06, which can leave its site in several directions. A metal's expansion is an estimate, corrected by the finer mesh's stress and a guessed stiffness, and can differ by 0.05 Å from its relaxed structure's.", "segregation_energy_on_the_lowest_site_found_in_the_fault's_own_layers_eV": {"r2SCAN": -1.154, "PBEsol": -1.094, "RPBE": -1.038}, "agreement": "The methods agree on the sign. They span 0.116, or 11% of their mean size.", "sites": [{"height_ang": 0.0, "segregation_energy_eV": {"r2SCAN": -1.095}, "r2SCAN": {"neighbours_ang": "2 Ru at 2.066, 4 Ru at 2.073", "bader_charge_e": -1.05, "segregation_on_the_coarser_mesh_eV": -1.095}}, {"height_ang": -0.53, "segregation_energy_eV": {"r2SCAN": -1.154, "PBEsol": -1.094, "RPBE": -1.038}, "r2SCAN": {"neighbours_ang": "1 Ru at 1.914, 3 Ru at 1.927, 2 Ru at 3.147, 1 Ru at 3.154, 1 Ru at 3.173, 4 Ru at 3.181, 2 Ru at 3.190, 2 Ru at 3.198", "bader_charge_e": -0.99, "segregation_on_the_coarser_mesh_eV": -1.123}}, {"height_ang": -1.57, "segregation_energy_eV": {"r2SCAN": -0.882}, "r2SCAN": {"neighbours_ang": "4 Ru at 1.926, 1 Ru at 3.135, 2 Ru at 3.141, 2 Ru at 3.157, 1 Ru at 3.165, 2 Ru at 3.183, 2 Ru at 3.188, 2 Ru at 3.195", "bader_charge_e": -0.99, "segregation_on_the_coarser_mesh_eV": -0.865}}, {"height_ang": 3.89, "segregation_energy_eV": {"r2SCAN": -0.025}, "r2SCAN": {"neighbours_ang": "1 Ru at 1.876, 3 Ru at 1.905, 1 Ru at 2.849, 4 Ru at 3.094, 2 Ru at 3.098, 3 Ru at 3.184", "bader_charge_e": -0.97, "segregation_on_the_coarser_mesh_eV": -0.028}}, {"height_ang": 12.4, "role": "the reference", "stands_at_eV": 0.0, "r2SCAN": {"neighbours_ang": "1 Ru at 1.875, 3 Ru at 1.908, 1 Ru at 2.828, 4 Ru at 3.103, 2 Ru at 3.108, 3 Ru at 3.188", "bader_charge_e": -0.98}}, {"height_ang": -12.83, "segregation_energy_eV": {"r2SCAN": 0.529}, "r2SCAN": {"neighbours_ang": "6 Ru at 2.050", "bader_charge_e": -1.07, "segregation_on_the_coarser_mesh_eV": 0.514}}], "relaxation_volume_at_the_reference_from_the_cell's_pressure_r2SCAN_ang3": 11.2, "clean_fault_r2SCAN": {"energy_mJ_per_m2": 661, "expansion_along_the_normal_ang": 0.08, "volume_for_each_site_ang3": 13.54}, "perfect_crystal_r2SCAN": {"space_group": "P6_3/mmc (194)", "unstrained_cell_to_which_the_indices_refer": {"a_ang": 2.704, "b_ang": 2.704, "c_ang": 4.263, "alpha": 90.0, "beta": 90.0, "gamma": 120.0}, "bulk_modulus_at_fixed_shape_and_sites_GPa": 338}, "structures_r2SCAN": {"about": "The atoms are those nearest the guest, in Å from it, with z along the fault's normal.", "cell_ang": [[8.113, -4.684, 0.0], [0.0, 9.368, 0.0], [-1.352, -0.781, 25.654]], "at_a_height_of_-0.53_ang": ["O 0.000 0.000 0.000", "Ru 0.005 0.003 1.914", "Ru -0.004 1.815 -0.646", "Ru 1.569 -0.911 -0.646", "Ru -1.574 -0.909 -0.644", "Ru -1.350 0.785 -2.733", "Ru 0.005 -1.561 -2.733", "Ru 1.362 0.786 -2.734", "Ru 2.701 1.560 -0.581", "Ru -0.003 -3.126 -0.580", "Ru -2.709 1.560 -0.580", "Ru -1.335 -2.365 1.660", "Ru -2.715 0.026 1.660", "Ru 1.356 -2.364 1.659", "Ru -1.369 2.356 1.659", "Ru 1.389 2.356 1.658", "Ru 2.734 0.025 1.658", "Ru -1.383 0.800 3.825", "Ru 0.001 -1.598 3.825", "Ru 1.388 0.802 3.826", "Ru -2.724 -1.573 -2.757", "Ru 2.737 -1.574 -2.755", "Ru 0.006 3.157 -2.755", "Ru 4.066 -0.823 -0.594", "Ru 1.320 3.933 -0.594", "Ru -1.329 3.935 -0.590", "Ru 2.743 -3.119 -0.590"], "at_the_reference": ["O 0.000 0.000 0.000", "Ru 0.002 0.001 1.875", "Ru -1.509 0.870 -0.778", "Ru -0.001 -1.742 -0.778", "Ru 1.509 0.871 -0.778", "Ru 0.000 0.000 -2.828", "Ru -2.705 0.010 1.516", "Ru -1.344 -2.348 1.516", "Ru 1.352 -2.348 1.517", "Ru -1.357 2.344 1.517", "Ru 2.713 0.010 1.516", "Ru 1.365 2.345 1.516", "Ru 2.702 -1.562 -0.646", "Ru -0.002 3.121 -0.646", "Ru -2.705 -1.562 -0.646", "Ru -1.378 -2.361 -2.813", "Ru 1.380 -2.360 -2.814", "Ru -2.734 -0.013 -2.813", "Ru -1.354 2.375 -2.814", "Ru 1.355 2.375 -2.814", "Ru 2.734 -0.014 -2.814", "Ru -1.406 0.816 3.712", "Ru 0.003 -1.626 3.712", "Ru 1.413 0.816 3.711", "Ru 4.062 0.786 -0.644", "Ru 2.712 3.125 -0.644", "Ru -2.713 3.125 -0.646", "Ru 1.350 -3.912 -0.646", "Ru -2.709 -1.564 3.639", "Ru 2.714 -1.565 3.637"]}, "run_times": ["r²SCAN relaxation of the perfect crystal, in the DFT code (2 atoms): 19 s on 8 vCPUs (AMD EPYC).", "r²SCAN relaxation of a fault, with single points of it and of the perfect crystal, in the DFT code (12 atoms): 246 s on 16 vCPUs (AMD EPYC).", "a search of a guest's sites and forms on the learned potential PET-MAD (144 atoms): 56 s on 16 vCPUs (AMD EPYC).", "r²SCAN runs of the wide cell without a guest, in the DFT code, 2 runs (144 atoms): 201 to 395 s each on 16 vCPUs (AMD EPYC).", "r²SCAN relaxation and single point of a guest at one site, in the DFT code, 6 runs (145 atoms): 2,417 to 4,542 s each on 16 vCPUs (AMD EPYC).", "PBEsol search for the perfect crystal's volume, in the DFT code (2 atoms): 7 s on 8 vCPUs (AMD EPYC).", "PBEsol single points on r²SCAN's structures, in the DFT code, 2 runs (145 atoms): 1,206 to 1,730 s each on 16 vCPUs (AMD EPYC).", "RPBE search for the perfect crystal's volume, in the DFT code (2 atoms): 9 s on 8 vCPUs (AMD EPYC).", "RPBE single points on r²SCAN's structures, in the DFT code, 2 runs (145 atoms): 626 to 983 s each on 32 vCPUs (AMD EPYC, Intel Xeon)."]}